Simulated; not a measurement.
{"formula": "Mn3Ta2S8", "space_group": "Pbam", "property": "magnetic ground state among collinear orders", "method": {"name": "r²SCAN", "program": "dft", "known_error": "On metals of V to Ni other than oxides and halides in our tests, it told rightly whether a magnet has a net moment or is an antiferromagnet in 82 of 96, made strong magnets' net moments 14% too large on average, and gave moments to 13 of 22 that have no magnetic order. Its competing phases and elements may have used any of our builds. Put on one zero, their energies agreed within 0.13 meV per atom in nine of ten, but about one magnetic run in fifty ended in another state."}, "notes": ["The moments are spins alone, and a site's is that within a sphere whose radius is about 0.4 of its atom's shortest bond.", "A label such as Mn1 counts that element's sites, in the structure's order.", "The values with spin–orbit coupling rest on a further run, with no atom moved and the spins started along c. All the others leave it out.", "Without a U, r²SCAN can turn an insulating sulfide or selenide with moments into a metal, as r²SCAN did GaV₄S₈ in our tests, though most such metals had no gap in HSE06 either.", "r²SCAN can give a metal moments that are too large, or that the real one lacks, and can choose the wrong order."], "caution": "Some of these results are doubtful; see the notes after them.", "values": {"magnetic_order": "ferromagnetic", "kind_of_order_is_decided_in_this_method": true, "net_moment_μB_per_formula_unit": 9.0, "magnetisation_T": 0.4, "site_moments_μB": {"Mn1": 3.06, "Mn2": 3.17, "Ta": -0.21, "S3": -0.06, "S4": -0.06}, "spin_polarisation_at_fermi_level_percent": -100, "whole_band_gap_of_the_insulating_spin_eV": 0.89, "with_spin_orbit": {"sizes_of_spin_moments_μB": {"Mn": {"from": 3.05, "to": 3.17}, "Ta": 0.21}, "net_spin_moment_μB_per_formula_unit": 9.0}, "without_it_on_the_same_k_points": {"sizes_of_spin_moments_μB": {"Mn": {"from": 3.06, "to": 3.18}, "Ta": 0.21}, "net_spin_moment_μB_per_formula_unit": 9.0}, "list_of_orders": [{"order": "parallel spins", "energy_meV_per_magnetic_atom": 0}, {"order": "spins opposed in none of the Mn1–Mn1 pairs at 3.34 Å, all of the Mn1–Mn2 pairs at 4.30 Å and none at 5.10 Å", "energy_meV_per_magnetic_atom": 8.1}, {"order": "spins opposed in none of the Mn1–Mn1 pairs at 3.34 Å, half of the Mn1–Mn2 pairs at 4.30 Å and half at 5.10 Å", "energy_meV_per_magnetic_atom": 16.1}, {"order": "spins opposed in all of the Mn1–Mn1 pairs at 3.34 Å, none of the Mn1–Mn2 pairs at 4.30 Å and none at 5.10 Å", "energy_meV_per_magnetic_atom": 24}]}, "structure": {"cell": {"a": 10.694, "b": 14.803, "c": 3.337}, "sites": [["Mn", "2a", 0, 0, 0], ["Mn", "4g", 0.1431, 0.2714, 0], ["Ta", "4h", 0.1875, 0.8794, 0.5], ["S", "4g", 0.0207, 0.8451, 0], ["S", "4g", 0.2134, 1.0009, 0], ["S", "4h", 0.0814, 0.3704, 0.5], ["S", "4h", 0.2283, 0.715, 0.5]], "relaxed_in": "r²SCAN", "starting_structure": "a guess, made by putting other elements into another crystal's structure, and relaxing or resizing it with learned potentials"}, "ground_state": {"method": "r²SCAN", "program": "dft", "energy_above_hull_meV_per_atom": 67}, "notes_on_the_results": {"notes": ["By their coarse meshes of k-points, the list's energies can be several meV off.", "The polarisation is averaged over about 0.1 eV, and is negative since it favours the minority spin.", "This is the lowest state found from ten collinear starts. The list's distances and energies, per Mn, are from rougher runs with fewer k-points, on the structure relaxed from parallel spins. The list leaves out further states, from +18.2 up.", "It is a half-metal, with its gap in the majority spin."]}}